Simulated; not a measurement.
{"reaction": "SiHClI2 + HI → SiHI3 + HCl", "what": "Protolysis in the gas: the I of HI takes the place of Cl on Si, and that leaves with its H.", "about": "One reaction of two uncharged molecules in the gas. The first is a precursor for atomic layer or chemical vapour deposition, a fragment of one or the product of its earlier exchanges, and the other a co-reactant, etchant, by-product or radical that it may meet. Such reactions run where doses overlap, and are only analogues of those on a surface. The reaction was listed by rule, so the same pair may react faster in another way, and its molecules may never have been made. Each is taken as a monomer, though some, such as BH3 and many of Al's, dimerise. Formulas show which atoms are joined, and no multiple bonds.", "method": {"program": "PySCF 2.15.1, in Gaussian basis sets with density fitting. Elements beyond Kr have scalar-relativistic core potentials, and lighter ones no relativity.", "search": "The learned potential OrbMol-v2 searched each molecule's shapes, conformers and spins. It sought the path from random guesses with the bonds half made, and by drawing the free molecules together, and followed each saddle down on both sides. Isomers of one complex are taken to interconvert freely.", "structures": "The lowest few forms of each molecule and the lowest path's saddles were relaxed in ωB97X-D3(BJ), in def2-TZVP with def2-SVP on C and H. So were that path's intermediates, and the reactants' complex and the deepest one where the potential binds them by over 34 kJ/mol, in one whole spin. That functional also gave the harmonic vibrations (by finite differences), the dipoles, the Mayer bond orders and the Hirshfeld charges, whose free atoms are spherical, spin-restricted Hartree–Fock ones.", "energies": "Single points on those structures in def2-TZVPD, with no counterpoise correction. ωB97M-V is the main method, and each molecule has the spin that is lowest in it. Open shells are unrestricted, and so is a singlet saddle, pair's complex or molecule with a partly filled d shell, where ωB97X-D3(BJ) finds that lower. Those states were tested for stability only in that functional, from which the others start. The d⁰ molecules of Cr, Ru and Os were tested too, unless a doubt says otherwise, but are taken as open shells only where all four functionals prefer that by 8 kJ/mol or more, since exact exchange favours it. Other singlet molecules are restricted and untested. r²SCAN has no exact exchange, and usually puts barriers too low. Spin–orbit coupling is left out, but for the levels of free O, OH and halogen atoms, which are from separate first-order PBE0 runs in our DFT code.", "CCSD(T)": "On restricted Hartree–Fock orbitals with a frozen core, in def2-TZVPP, plus MP2's change on going to def2-QZVPP. It isn't extrapolated to a complete basis. Transition metals' outer s and p shells, and the d shells of Ga to Br and In to I, are correlated in these valence bases with no counterpoise correction, which overbinds their saddles and complexes (by up to 26 kJ/mol, or 39%, in a few tests in MP2).", "thermal_terms": "Ideal gases at 1 bar, of rigid rotors with unscaled harmonic vibrations, each in one conformer. The entropy of modes under about 100 cm⁻¹ is damped by Grimme's formula. All the methods share these terms.", "rates": "Transition-state theory from the free reactants over each saddle, with Eckart's tunnelling. That is in series with their meeting, as hard spheres 5 Å across, and with the products' parting, by detailed balance with such a meeting (or for a single product, with its falling apart at kT/h). They're forward rates, in the limit of high pressure, with any complex in a steady state. An error of 10 kJ/mol changes one eightfold at 300 °C. The shared entropies' error can be tenfold too, and isn't in the spread."}, "known_errors": ["Against measurements on small molecules, ωB97M-V missed three of our five marks. Its reaction enthalpies are off by 7 kJ/mol on average (8%) in 27 cases with no transition metal, which passed, and by 20 (24%) in 14 with one, which missed. Its 16 rates of abstraction are off threefold on average, which passed. Its 12 other rates are off twentyfold, and their changes between like cases by 106%, which missed. The worst are its only two of transition metals: Ti(NMe2)4 with NH3 is ten million times too slow, for no known reason, and Fe(CO)4 with H2, which changes spin, 20,000 times too fast. Its 20 activation energies are off by 7 kJ/mol (42%), which missed. In that order CCSD(T), which lacks that Ti case, is off by 6%, 16%, elevenfold, eightfold and 21%. Four more cases have no calculated rate. Nearly all the rates are of silanes and germanes, and none is of Mo, W, Ru, Rh or Ir, nor of an exchange between centres, a silylation, an addition to an oxo or a transfer of O.", "In 47 random cases with a rate, most of them small, a separate search from other random starts gave one over ten times higher in 1 (2%), by 300,000 times, and over ten times lower in 2.", "DFT refines only the potential's lowest saddle for a stage, unless that fails. "], "molecules": {"SiHClI2": {"spin": "singlet", "reacting_bonds": ["Si–Cl 2.03 Å, order 1.21"], "charges_e": ["Si +0.25"], "dipole_D": 0.63, "symmetry_number": 1}, "HI": {"spin": "singlet", "reacting_bonds": ["H–I 1.61 Å, order 0.99"], "dipole_D": 0.51, "symmetry_number": 1}, "SiHI3": {"spin": "singlet", "reacting_bonds": ["Si–I 2.40 Å, order 1.21"], "charges_e": ["Si +0.20"], "dipole_D": 0.39, "symmetry_number": 3}, "HCl": {"spin": "singlet", "reacting_bonds": ["H–Cl 1.28 Å, order 0.99"], "dipole_D": 1.26, "symmetry_number": 1}}, "reaction_enthalpy_at_298_K_kJ_mol": {"ωB97M-V": 16.1, "PW6B95-D3(BJ)": 11.3, "PBE0-D3(BJ)": 9.2, "r²SCAN-D4": 14.9, "CCSD(T)": 10.8, "range": "6.9 kJ/mol, 55% of their mean size", "signs": "agree"}, "of_which_zero_point_kJ_mol": 1.5, "reaction_entropy_at_298_K_J_mol_K": -12.3, "ωB97M-V_reaction_free_energy_at_1_bar_kJ_mol": {"100 °C": 20.9, "200 °C": 22.5, "300 °C": 24.1, "400 °C": 25.8}, "paths": [{"whole_spin": "singlet", "tries": 192, "path": "The lowest found. A lower one may exist.", "stages": [{"saddle_between": "the reactants' complex and the products' complex, by descents in DFT", "imaginary_mode_cm-1": "308i", "enthalpy_over_the_free_reactants_at_298_K_kJ_mol": {"ωB97M-V": 168.1, "PW6B95-D3(BJ)": 154.8, "PBE0-D3(BJ)": 144.0, "r²SCAN-D4": 149.4, "CCSD(T)": 168.0, "range": "24.1 kJ/mol, 15% of their mean size", "signs": "agree"}, "of_which_zero_point_kJ_mol": 0.7, "entropy_at_298_K_J_mol_K": -143.9, "parting": ["Si–Cl 2.35 Å, order 0.65", "H–I 2.13 Å, order 0.27"], "forming": ["Si–I 2.73 Å, order 0.73", "H–Cl 1.38 Å, order 0.71"], "charge_on_the_first_reactants_atoms_e": 0.07, "structure_Å": "Cl 0.00 0.00 0.00; Si -0.76 -1.90 1.14; H -2.17 -2.33 1.04; I 0.07 -3.21 -0.80; I 0.72 -2.72 2.84; I -1.70 0.10 2.75; H -0.58 0.70 1.04"}]}], "rates": {"°C": [100, 200, 300, 400], "log10_rate_constant_cm3_per_molecule_and_s": {"ωB97M-V": [-37.5, -32.4, -29.0, -26.6], "PW6B95-D3(BJ)": [-35.6, -30.9, -27.8, -25.6], "PBE0-D3(BJ)": [-34.1, -29.7, -26.8, -24.8], "r²SCAN-D4": [-34.9, -30.3, -27.3, -25.2], "CCSD(T)": [-37.5, -32.4, -29.0, -26.6], "range": [3.4, 2.7, 2.2, 1.8]}, "ωB97M-V_log10_chance_per_collision": [-27.8, -22.8, -19.5, -17.1], "ωB97M-V_limited_at_300_°C_by": "a saddle", "ωB97M-V_tunnelling_factor_at_the_highest_saddle": [1.1, 1.0, 1.0, 1.0]}, "run_times": ["search over shapes, conformers and spins, with the learned potential OrbMol-v2, 4 runs (2 to 5 atoms): 7 to 21 s each on 4 vCPUs (AMD EPYC, Intel Xeon).", "ωB97X-D3(BJ) relaxations and vibrations, and single points in four functionals, in PySCF, 2 runs (5 atoms): 156 to 191 s each on 8 vCPUs (AMD EPYC, Intel Xeon).", "ωB97X-D3(BJ) relaxations and vibrations, and single points in four functionals, in PySCF, 2 runs (2 atoms): 8 to 11 s each on 4 vCPUs (AMD EPYC).", "search for a reaction's path, with the learned potential OrbMol-v2, 2 runs (7 atoms): 118 to 137 s each on 16 vCPUs (AMD EPYC, Intel Xeon).", "ωB97X-D3(BJ) saddle search and vibrations, and single points in four functionals, in PySCF (7 atoms): 1,418 s on 8 vCPUs (AMD EPYC).", "CCSD(T) in a triple-zeta basis, and MP2 in that and a quadruple-zeta one, in PySCF (7 atoms): 1,054 s on 16 vCPUs (AMD EPYC).", "CCSD(T) in a triple-zeta basis, and MP2 in that and a quadruple-zeta one, in PySCF, 2 runs (5 atoms): 281 to 501 s each on 8 vCPUs (AMD EPYC).", "CCSD(T) in a triple-zeta basis, and MP2 in that and a quadruple-zeta one, in PySCF, 2 runs (2 atoms): 4 to 5 s each on 4 vCPUs (AMD EPYC)."]}